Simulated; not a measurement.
{"formula": "Sr5Ga9", "space_group": "Cmcm", "property": "plasma frequency and Fermi velocity", "method": {"name": "r²SCAN", "program": "The DFT code and BoltzTraP2 26.3.1", "known_error": "In our tests on 28 metals, its plasma frequencies missed the measured ones by 13% in the median and were mostly too high, most of all in the magnets Fe and FeSn, at 1.7 and 2.6 times the measured."}, "notes": ["BoltzTraP2 interpolated the bands from 2964 irreducible k-points. The sums over the Fermi surface are at 300 K, without spin–orbit coupling. The plasma frequency is Drude's, unscreened. All electrons are taken to have one mean free path λ, which isn't calculated. Correlations that make electrons heavier are left out."], "values": {"plasma_frequency_eV": 2.34, "rms_fermi_velocity_1e5_m_per_s": 4.73, "resistivity_times_mean_free_path_1e-16_ohm_m2": 43.9, "lowest_plasma_frequency_eV": 1.81, "highest_plasma_frequency_eV": 3.02, "resistivity_times_mean_free_path_along_best_axis_1e-16_ohm_m2": 26.9, "resistivity_times_mean_free_path_along_worst_axis_1e-16_ohm_m2": 70.2}, "structure": {"cell": {"a": 4.664, "b": 11.066, "c": 26.458}, "sites": [["Sr", "4c", 0, 0.1258, 0.25], ["Sr", "8f", 0, 0.1585, 0.6668], ["Sr", "8f", 0, 0.351, 0.5417], ["Ga", "4c", 0, 0.4243, 0.25], ["Ga", "8f", 0, 0.0467, 0.5476], ["Ga", "8f", 0, 0.1298, 0.1222], ["Ga", "8f", 0, 0.3642, 0.0848], ["Ga", "8f", 0, 0.4588, 0.6606]], "relaxed_in": "r²SCAN", "starting_structure": "a guess, made by putting other elements into another crystal's structure, and relaxing or resizing it with learned potentials"}, "ground_state": {"method": "r²SCAN", "program": "dft", "energy_above_hull_meV_per_atom": 38, "magnetic_order": "none"}, "notes_on_the_results": {"notes": ["The plasma frequency is 3.02 eV along a, 2.01 along b and 1.81 along c, with a root mean square of 2.34. On their own k-mesh, these sums have 0.23 states per eV and atom at the Fermi level.", "The resistivity times λ is 26.9 × 10⁻¹⁶ Ω m² along a, 58.8 along b and 70.2 along c, with a harmonic mean of 43.9."]}, "run_times": {"this_property": ["r²SCAN single point with band energies, 13 runs (28 atoms, 80 k-points): from 44 s (bands at 39 k-points) to 6.3 min (bands at 1,101 k-points) on 16 vCPUs (Intel Xeon), summing to 51 min.", "BoltzTraP2, band interpolation and Boltzmann transport, 6 runs (28 atoms, 14 bands): from 2 s (39 irreducible k-points) to 51 s (2,964 irreducible k-points) on 4 vCPUs (AMD EPYC), summing to 68 s.", "Together these used 14 vCPU-hours."]}}